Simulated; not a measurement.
{"series": "Single impacts of Ar at 50 eV on Si(100), along the normal, aimed at point 2 of an evenly scattered sequence", "what_changes": "the surface's ending or coverage, and with it the atoms at the aim", "about": "These values are gathered from the members' own records, and the series may have further members that aren't given here. A pair of members is compared in the methods that have both. The methods disagree on it if two put it in opposite orders, each by more than any stated margin, and it's otherwise too close to tell if one is within that margin. Signs are counted likewise. A percentage is null where the mean size is within the margin. Agreement between methods doesn't show that they're right.", "quantities": [{"quantity": "the share of its energy that the projectile takes away, in %", "methods_and_checks": ["Each value is from one trajectory of a neutral atom into a slab at rest, by Born–Oppenheimer dynamics in VASP in the functional that is named. It hasn't been checked against measurements. The periodic cells are small, which can change what leaves and the damage. Such cells were tested against much larger ones with Ar, on a learned potential. Where either cell lost an atom off its top, both lost as many in about 70%. The counts of broken bonds differed by 28% of their mean. Bonds are judged by distance."], "members": [{"member": "Si(100)-(2×1), with one Br on each dimer atom", "note": "In r²SCAN: The Ar hasn't left by the end, when it's 3.2 Å beneath the host's top, with 0.0 eV of kinetic energy. Knocked out through the back: Si. The impact reaches the slab's back, so the slab wasn't relaxed. Its own record lists a doubt.", "r²SCAN": 0.0}, {"member": "Si(100)-(2×1), with one Cl on each dimer atom", "note": "In r²SCAN: The Ar is reflected, and keeps 2.02 eV (4.0% of its energy). Nothing else leaves within 406 fs. Once relaxed, atoms of the slab that have moved by over 1 Å: 2 Cl (the deepest began 1.9 Å above the host's top). The furthest move is 8.54 Å. Bonds between its remaining atoms that are broken: 2 Si–Cl and 1 Si–Si. New ones: 3 Si–Cl (2.13 to 2.28 Å).", "r²SCAN": 4.0}, {"member": "Si(100)-(2×1), with one F on each dimer atom", "note": "In r²SCAN: The Ar is reflected, and keeps 3.10 eV (6.2% of its energy). Nothing else leaves within 546 fs. Once relaxed, atoms of the slab that have moved by over 1 Å: 5 Si and 2 F (the deepest began 1.2 Å beneath the host's top). The furthest move is 7.00 Å. Bonds between its remaining atoms that are broken: 7 Si–Si and 2 Si–F. New ones: 10 Si–Si and 3 Si–F (1.61 to 2.64 Å). Its own record lists a doubt.", "r²SCAN": 6.2}, {"member": "Si(100)-(2×1), with one H on each dimer atom", "note": "In r²SCAN: The Ar is reflected, and keeps 1.68 eV (3.4% of its energy). Knocked off the top: H. Once relaxed, atoms of the slab that have moved by over 1 Å: 3 Si and 1 H (the deepest began 5.3 Å beneath the host's top), of which 1 took a like atom's place. The furthest move is 3.69 Å. Bonds between its remaining atoms that are broken: 6 Si–Si. New ones: 7 Si–Si (2.30 to 2.59 Å). Its own record lists a doubt.", "r²SCAN": 3.4}, {"member": "bare Si(100), with buckled dimers (p(2×2))", "note": "In r²SCAN: The Ar is reflected, and keeps 1.96 eV (3.9% of its energy). Nothing else leaves within 377 fs. Once relaxed, atoms of the slab that have moved by over 1 Å: 8 Si (the deepest began 6.9 Å beneath the host's top), of which 4 took a like atom's place. The furthest move is 6.98 Å. Bonds between its remaining atoms that are broken: 15 Si–Si. New ones: 25 Si–Si (2.31 to 2.76 Å). Its own record lists a doubt.", "r²SCAN": 3.9}, {"member": "bare Si(100), with buckled dimers (p(2×2)), after adding 10.2 Cl per nm²", "note": "In r²SCAN: The Ar hasn't left by the end, when it's 5.5 Å beneath the host's top, with 0.3 eV of kinetic energy. Knocked out through the back: Si. The impact reaches the slab's back, so the slab wasn't relaxed. Its own record lists a doubt.", "r²SCAN": 0.0}, {"member": "bare Si(100), with buckled dimers (p(2×2)), after adding 13.5 F per nm²", "note": "In r²SCAN: The Ar hasn't left by the end, when it's 0.5 Å beneath the host's top, with 0.3 eV of kinetic energy. Once relaxed it lies 2.2 Å above the host's top, 3.30 Å from the nearest F. Knocked off the top: SiF₂. Once relaxed, atoms of the slab that have moved by over 1 Å: 1 Si and 3 F (the deepest began 0.8 Å beneath the host's top), of which 1 took a like atom's place (1 with no change of bonds, as when a group turns). The furthest move is 6.95 Å. Bonds between its remaining atoms that are broken: 1 Si–Si and 1 Si–F. New ones: 2 Si–F (1.78 to 1.80 Å). Its own record lists a doubt."}]}, {"quantity": "the projectile's greatest depth beneath the top layer of Si atoms, in Å", "methods_and_checks": ["Each value is from one trajectory of a neutral atom into a slab at rest, by Born–Oppenheimer dynamics in VASP in the functional that is named. It hasn't been checked against measurements. That layer's height is the one above which the slab at rest has about one such atom per 30 Å²."], "members": [{"member": "Si(100)-(2×1), with one Br on each dimer atom", "note": "Its highest Si, which is bonded to 3 Si and 1 Br, lies 0.0 Å above that layer, and its highest atom of any kind 2.1 Å. Its own record lists a doubt.", "r²SCAN": 4.11}, {"member": "Si(100)-(2×1), with one Cl on each dimer atom", "note": "Its highest Si, which is bonded to 3 Si and 1 Cl, lies 0.0 Å above that layer, and its highest atom of any kind 1.9 Å.", "r²SCAN": -1.24}, {"member": "Si(100)-(2×1), with one F on each dimer atom", "note": "Its highest Si, which is bonded to 3 Si and 1 F, lies 0.0 Å above that layer, and its highest atom of any kind 1.5 Å. Its own record lists a doubt.", "r²SCAN": 1.83}, {"member": "Si(100)-(2×1), with one H on each dimer atom", "note": "Its highest Si, which is bonded to 3 Si and 1 H, lies 0.0 Å above that layer, and its highest atom of any kind 1.4 Å. Its own record lists a doubt.", "r²SCAN": 0.35}, {"member": "bare Si(100), with buckled dimers (p(2×2))", "note": "Its highest Si, which is bonded to 3 Si, lies 0.0 Å above that layer, and its highest atom of any kind 0.0 Å. Its own record lists a doubt.", "r²SCAN": 2.79}, {"member": "bare Si(100), with buckled dimers (p(2×2)), after adding 10.2 Cl per nm²", "note": "Its highest Si, which is bonded to 1 Si and 3 Cl, lies 2.8 Å above that layer, and its highest atom of any kind 3.8 Å. Its own record lists a doubt.", "r²SCAN": 3.55}, {"member": "bare Si(100), with buckled dimers (p(2×2)), after adding 13.5 F per nm²", "note": "Its highest Si, which is bonded to 2 Si and 2 F, lies 0.2 Å above that layer, and its highest atom of any kind 1.2 Å. Its own record lists a doubt.", "r²SCAN": 2.81}]}, {"quantity": "the greatest kinetic energy of any of the slab's atoms, in eV", "methods_and_checks": ["Each value is from one trajectory of a neutral atom into a slab at rest, by Born–Oppenheimer dynamics in VASP in the functional that is named. It hasn't been checked against measurements."], "members": [{"member": "Si(100)-(2×1), with one Br on each dimer atom", "note": "Its own record lists a doubt.", "r²SCAN": 36.03}, {"member": "Si(100)-(2×1), with one Cl on each dimer atom", "r²SCAN": 33.32}, {"member": "Si(100)-(2×1), with one F on each dimer atom", "note": "Its own record lists a doubt.", "r²SCAN": 12.17}, {"member": "Si(100)-(2×1), with one H on each dimer atom", "note": "Its own record lists a doubt.", "r²SCAN": 31.84}, {"member": "bare Si(100), with buckled dimers (p(2×2))", "note": "Its own record lists a doubt.", "r²SCAN": 26.29}, {"member": "bare Si(100), with buckled dimers (p(2×2)), after adding 10.2 Cl per nm²", "note": "Its own record lists a doubt.", "r²SCAN": 30.95}, {"member": "bare Si(100), with buckled dimers (p(2×2)), after adding 13.5 F per nm²", "note": "Its own record lists a doubt.", "r²SCAN": 10.22}]}, {"quantity": "the potential energy at the step with the greatest force on the projectile, in eV", "methods_and_checks": ["Single points in VASP on structures from one r²SCAN trajectory for each member, counted from the slab at rest and the projectile far away. All the methods share those structures, and what an impact leaves is partly chance, so their agreement doesn't make a jump between members a trend. No such energy has been checked against a measurement."], "members": [{"member": "Si(100)-(2×1), with one Br on each dimer atom", "note": "Its own record lists a doubt.", "r²SCAN": 24.43, "r²SCAN+rVV10": 24.25, "PBEsol": 23.41, "RPBE": 25.03}, {"member": "Si(100)-(2×1), with one Cl on each dimer atom", "r²SCAN": 22.86, "r²SCAN+rVV10": 22.71, "PBEsol": 21.72, "RPBE": 22.85}, {"member": "Si(100)-(2×1), with one F on each dimer atom", "note": "Its own record lists a doubt.", "r²SCAN": 19.64, "r²SCAN+rVV10": 19.45, "PBEsol": 18.3, "RPBE": 19.91}, {"member": "Si(100)-(2×1), with one H on each dimer atom", "note": "Its own record lists a doubt.", "r²SCAN": 18.34, "r²SCAN+rVV10": 18.18, "PBEsol": 17.49, "RPBE": 18.79}, {"member": "bare Si(100), with buckled dimers (p(2×2))", "note": "Its own record lists a doubt.", "r²SCAN": 19.75, "r²SCAN+rVV10": 19.58, "PBEsol": 18.8, "RPBE": 20.37}, {"member": "bare Si(100), with buckled dimers (p(2×2)), after adding 10.2 Cl per nm²", "note": "Its own record lists a doubt.", "r²SCAN": 23.98, "r²SCAN+rVV10": 23.78, "PBEsol": 22.72, "RPBE": 24.61}, {"member": "bare Si(100), with buckled dimers (p(2×2)), after adding 13.5 F per nm²", "note": "Its own record lists a doubt.", "r²SCAN": 9.02, "r²SCAN+rVV10": 8.85, "PBEsol": 8.47, "RPBE": 9.72}], "agreement": {"margin": 0.2, "all methods": {"on_each_member's_sign": {"agree": 7, "disagree": 0}, "on_each_pair's_order": {"agree": 20, "disagree": 0, "too_close_to_tell": 1}}, "r²SCAN+rVV10 against r²SCAN": {"on_each_member's_sign": {"agree": 7, "disagree": 0}, "on_each_pair's_order": {"agree": 20, "disagree": 0, "too_close_to_tell": 1}, "mean_difference": -0.174, "mean_absolute_difference_as_percent_of_the_mean_size": 0.9, "mean_absolute_difference_in_changes_between_members_as_percent_of_their_mean_size": 0.4}, "PBEsol against r²SCAN": {"on_each_member's_sign": {"agree": 7, "disagree": 0}, "on_each_pair's_order": {"agree": 20, "disagree": 0, "too_close_to_tell": 1}, "mean_difference": -1.02, "mean_absolute_difference_as_percent_of_the_mean_size": 5.2, "mean_absolute_difference_in_changes_between_members_as_percent_of_their_mean_size": 5.6}, "RPBE against r²SCAN": {"on_each_member's_sign": {"agree": 7, "disagree": 0}, "on_each_pair's_order": {"agree": 20, "disagree": 0, "too_close_to_tell": 1}, "mean_difference": 0.466, "mean_absolute_difference_as_percent_of_the_mean_size": 2.4, "mean_absolute_difference_in_changes_between_members_as_percent_of_their_mean_size": 5.0}}}, {"quantity": "the lasting energy of the relaxed slab and of all that left it, in eV", "methods_and_checks": ["Single points in VASP on structures from one r²SCAN trajectory for each member, counted from the slab at rest and the projectile far away. All the methods share those structures, and what an impact leaves is partly chance, so their agreement doesn't make a jump between members a trend. No such energy has been checked against a measurement. The periodic cells are small, which can change what leaves and the damage. Such cells were tested against much larger ones with Ar, on a learned potential. Where either cell lost an atom off its top, both lost as many in about 70%. The counts of broken bonds differed by 28% of their mean. Bonds are judged by distance."], "members": [{"member": "Si(100)-(2×1), with one Br on each dimer atom", "note": "The impact reaches the slab's back, so the slab wasn't relaxed. Its own record lists a doubt."}, {"member": "Si(100)-(2×1), with one Cl on each dimer atom", "note": "One k-point couples the damage to its periodic images, so each method's value includes +0.28 eV, by which a shifted 2×2 mesh changes r²SCAN's on the same structures.", "r²SCAN": 6.78, "r²SCAN+rVV10": 6.62, "PBEsol": 5.66, "RPBE": 6.75}, {"member": "Si(100)-(2×1), with one F on each dimer atom", "note": "One k-point couples the damage to its periodic images, so each method's value includes +0.77 eV, by which a shifted 2×2 mesh changes r²SCAN's on the same structures. Its own record lists a doubt.", "r²SCAN": 10.26, "r²SCAN+rVV10": 10.13, "PBEsol": 8.66, "RPBE": 9.53}, {"member": "Si(100)-(2×1), with one H on each dimer atom", "note": "One k-point couples the damage to its periodic images, so each method's value includes +0.60 eV, by which a shifted 2×2 mesh changes r²SCAN's on the same structures. Its own record lists a doubt.", "r²SCAN": 9.49, "r²SCAN+rVV10": 9.45, "PBEsol": 8.52, "RPBE": 8.69}, {"member": "bare Si(100), with buckled dimers (p(2×2))", "note": "One k-point couples the damage to its periodic images, so each method's value includes +1.01 eV, by which a shifted 2×2 mesh changes r²SCAN's on the same structures. Its own record lists a doubt."}, {"member": "bare Si(100), with buckled dimers (p(2×2)), after adding 10.2 Cl per nm²", "note": "The impact reaches the slab's back, so the slab wasn't relaxed. Its own record lists a doubt."}, {"member": "bare Si(100), with buckled dimers (p(2×2)), after adding 13.5 F per nm²", "note": "One k-point couples the damage to its periodic images, so each method's value includes +0.37 eV, by which a shifted 2×2 mesh changes r²SCAN's on the same structures. Its own record lists a doubt.", "r²SCAN": 6.31, "r²SCAN+rVV10": 6.53, "PBEsol": 5.47, "RPBE": 4.78}]}]}